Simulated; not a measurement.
{"series": "The 180° wall on (100), with the tetragonal pattern kept and the polar layers in register, moving so that each oxygen stays within its own tetrahedron of cations, in bulk ZrO₂ that is strained across its polar axis", "what_changes": "the strain along a", "about": "These values are gathered from the members' own records, and the series may have further members that aren't given here. A pair of members is compared in the methods that have both. The methods disagree on it if two put it in opposite orders, each by more than any stated margin, and it's otherwise too close to tell if one is within that margin. Signs are counted likewise. A percentage is null where the mean size is within the margin. Agreement between methods doesn't show that they're right.", "quantities": [{"quantity": "the wall's energy, in mJ/m²", "methods_and_checks": ["Plane-wave PAW DFT at 0 K in the DFT code. r²SCAN+rVV10, r²SCAN and PBEsol each have their own structures, and the LDA and HSE06 are single points on the first's, scaled to their own lattices. No directly measured wall energy was found to check these against."], "members": [{"member": "−3%", "r²SCAN+rVV10": 197.0, "r²SCAN": 180.3, "PBEsol": 170.0, "LDA": 172.6, "HSE06": 160.6}, {"member": "−1.5%", "r²SCAN+rVV10": 208.1, "r²SCAN": 187.2, "PBEsol": 180.8, "LDA": 192.2, "HSE06": 166.6}, {"member": "0%", "r²SCAN+rVV10": 214.8, "r²SCAN": 189.6, "PBEsol": 188.4, "LDA": 209.1, "HSE06": 168.3}, {"member": "+1.5%", "r²SCAN+rVV10": 214.6, "r²SCAN": 185.6, "PBEsol": 190.9, "LDA": 221.7, "HSE06": 164.3}, {"member": "+3%", "r²SCAN+rVV10": 206.3, "r²SCAN": 175.4, "PBEsol": 186.6, "LDA": 227.9, "HSE06": 155.8}], "agreement": {"margin": 2.0, "all methods": {"on_each_member's_sign": {"agree": 5, "disagree": 0}, "on_each_pair's_order": {"agree": 3, "disagree": 6, "too_close_to_tell": 1}}, "r²SCAN against r²SCAN+rVV10": {"on_each_member's_sign": {"agree": 5, "disagree": 0}, "on_each_pair's_order": {"agree": 6, "disagree": 1, "too_close_to_tell": 3}, "mean_difference": -24.5, "mean_absolute_difference_as_percent_of_the_mean_size": 11.8, "mean_absolute_difference_in_changes_between_members_as_percent_of_their_mean_size": 83.1}, "PBEsol against r²SCAN+rVV10": {"on_each_member's_sign": {"agree": 5, "disagree": 0}, "on_each_pair's_order": {"agree": 7, "disagree": 0, "too_close_to_tell": 3}, "mean_difference": -24.8, "mean_absolute_difference_as_percent_of_the_mean_size": 11.9, "mean_absolute_difference_in_changes_between_members_as_percent_of_their_mean_size": 42.1}, "LDA against r²SCAN+rVV10": {"on_each_member's_sign": {"agree": 5, "disagree": 0}, "on_each_pair's_order": {"agree": 6, "disagree": 2, "too_close_to_tell": 2}, "mean_difference": -3.46, "mean_absolute_difference_as_percent_of_the_mean_size": 7.2, "mean_absolute_difference_in_changes_between_members_as_percent_of_their_mean_size": 262.0}, "HSE06 against r²SCAN+rVV10": {"on_each_member's_sign": {"agree": 5, "disagree": 0}, "on_each_pair's_order": {"agree": 5, "disagree": 2, "too_close_to_tell": 3}, "mean_difference": -45.0, "mean_absolute_difference_as_percent_of_the_mean_size": 21.6, "mean_absolute_difference_in_changes_between_members_as_percent_of_their_mean_size": 84.3}}}, {"quantity": "the barrier to one step of the whole wall, in mJ/m²", "methods_and_checks": ["Plane-wave PAW DFT at 0 K in the DFT code. r²SCAN+rVV10, r²SCAN and PBEsol each have their own structures, and the LDA and HSE06 are single points on the first's, scaled to their own lattices. These barriers are for a periodic cell, and none has been checked against a measurement. In AlN eight defects' effects on one changed by 100% of their mean size, on average, in a cell of twice the area."], "members": [{"member": "−3%", "r²SCAN+rVV10": 39.5, "r²SCAN": 45.6, "PBEsol": 48.5, "LDA": 38.4, "HSE06": 48.2}, {"member": "−1.5%", "r²SCAN+rVV10": 53.0, "r²SCAN": 58.2, "PBEsol": 62.8, "LDA": 56.4, "HSE06": 62.5}, {"member": "0%", "r²SCAN+rVV10": 63.5, "r²SCAN": 66.8, "PBEsol": 74.4, "LDA": 71.2, "HSE06": 73.2}, {"member": "+1.5%", "r²SCAN+rVV10": 72.8, "r²SCAN": 72.7, "PBEsol": 83.0, "LDA": 89.6, "HSE06": 79.8}, {"member": "+3%", "r²SCAN+rVV10": 74.0, "r²SCAN": 71.7, "PBEsol": 86.5, "LDA": 100.3, "HSE06": 77.2}], "agreement": {"margin": 2.0, "all methods": {"on_each_member's_sign": {"agree": 5, "disagree": 0}, "on_each_pair's_order": {"agree": 9, "disagree": 1}}, "r²SCAN against r²SCAN+rVV10": {"on_each_member's_sign": {"agree": 5, "disagree": 0}, "on_each_pair's_order": {"agree": 9, "disagree": 0, "too_close_to_tell": 1}, "mean_difference": 2.44, "mean_absolute_difference_as_percent_of_the_mean_size": 5.6, "mean_absolute_difference_in_changes_between_members_as_percent_of_their_mean_size": 24.9}, "PBEsol against r²SCAN+rVV10": {"on_each_member's_sign": {"agree": 5, "disagree": 0}, "on_each_pair's_order": {"agree": 9, "disagree": 0, "too_close_to_tell": 1}, "mean_difference": 10.5, "mean_absolute_difference_as_percent_of_the_mean_size": 17.3, "mean_absolute_difference_in_changes_between_members_as_percent_of_their_mean_size": 9.1}, "LDA against r²SCAN+rVV10": {"on_each_member's_sign": {"agree": 5, "disagree": 0}, "on_each_pair's_order": {"agree": 9, "disagree": 0, "too_close_to_tell": 1}, "mean_difference": 10.6, "mean_absolute_difference_as_percent_of_the_mean_size": 18.3, "mean_absolute_difference_in_changes_between_members_as_percent_of_their_mean_size": 76.8}, "HSE06 against r²SCAN+rVV10": {"on_each_member's_sign": {"agree": 5, "disagree": 0}, "on_each_pair's_order": {"agree": 9, "disagree": 0, "too_close_to_tell": 1}, "mean_difference": 7.62, "mean_absolute_difference_as_percent_of_the_mean_size": 12.6, "mean_absolute_difference_in_changes_between_members_as_percent_of_their_mean_size": 17.5}}}]}